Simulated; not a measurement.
{"reaction": "Al(C2H5)3 + H → Al(C2H4)(C2H5)2 + H2", "what": "Abstraction in the gas: H takes H from C.", "about": "One reaction of two uncharged molecules in the gas. The first is a precursor for atomic layer or chemical vapour deposition, a fragment of one or the product of its earlier exchanges, and the other a co-reactant, etchant, by-product or radical that it may meet. Such reactions run where doses overlap, and are only analogues of those on a surface. The reaction was listed by rule, so the same pair may react faster in another way, and its molecules may never have been made. Each is taken as a monomer, though some, such as BH3 and many of Al's, dimerise. Formulas show which atoms are joined, and no multiple bonds.", "method": {"program": "PySCF 2.15.1, in Gaussian basis sets with density fitting. Elements beyond Kr have scalar-relativistic core potentials, and lighter ones no relativity.", "search": "The learned potential OrbMol-v2 searched each molecule's shapes, conformers and spins. It sought the path from random guesses with the bonds half made, and by drawing the free molecules together, and followed each saddle down on both sides. Isomers of one complex are taken to interconvert freely.", "structures": "The lowest few forms of each molecule and the lowest path's saddles were relaxed in ωB97X-D3(BJ), in def2-TZVP with def2-SVP on C and H. So were that path's intermediates, and the reactants' complex and the deepest one where the potential binds them by over 34 kJ/mol, in one whole spin. That functional also gave the harmonic vibrations (by finite differences), the dipoles, the Mayer bond orders and the Hirshfeld charges, whose free atoms are spherical, spin-restricted Hartree–Fock ones.", "energies": "Single points on those structures in def2-TZVPD, with no counterpoise correction. ωB97M-V is the main method, and each molecule has the spin that is lowest in it. Open shells are unrestricted, and so is a singlet saddle, pair's complex or molecule with a partly filled d shell, where ωB97X-D3(BJ) finds that lower. Those states were tested for stability only in that functional, from which the others start. The d⁰ molecules of Cr, Ru and Os were tested too, unless a doubt says otherwise, but are taken as open shells only where all four functionals prefer that by 8 kJ/mol or more, since exact exchange favours it. Other singlet molecules are restricted and untested. r²SCAN has no exact exchange, and usually puts barriers too low. Spin–orbit coupling is left out, but for the levels of free O, OH and halogen atoms, which are from separate first-order PBE0 runs in our DFT code.", "CCSD(T)": "On restricted Hartree–Fock orbitals with a frozen core, in def2-TZVPP, plus MP2's change on going to def2-QZVPP. It isn't extrapolated to a complete basis. Transition metals' outer s and p shells, and the d shells of Ga to Br and In to I, are correlated in these valence bases with no counterpoise correction, which overbinds their saddles and complexes (by up to 26 kJ/mol, or 39%, in a few tests in MP2).", "thermal_terms": "Ideal gases at 1 bar, of rigid rotors with unscaled harmonic vibrations, each in one conformer. The entropy of modes under about 100 cm⁻¹ is damped by Grimme's formula. All the methods share these terms.", "rates": "Transition-state theory from the free reactants over each saddle, with Eckart's tunnelling. That is in series with their meeting, as hard spheres 5 Å across, and with the products' parting, by detailed balance with such a meeting (or for a single product, with its falling apart at kT/h). They're forward rates, in the limit of high pressure, with any complex in a steady state. An error of 10 kJ/mol changes one eightfold at 300 °C. The shared entropies' error can be tenfold too, and isn't in the spread."}, "known_errors": ["Against measurements on small molecules, ωB97M-V missed three of our five marks. Its reaction enthalpies are off by 7 kJ/mol on average (8%) in 27 cases with no transition metal, which passed, and by 20 (24%) in 14 with one, which missed. Its 16 rates of abstraction are off threefold on average, which passed. Its 12 other rates are off twentyfold, and their changes between like cases by 106%, which missed. The worst are its only two of transition metals: Ti(NMe2)4 with NH3 is ten million times too slow, for no known reason, and Fe(CO)4 with H2, which changes spin, 20,000 times too fast. Its 20 activation energies are off by 7 kJ/mol (42%), which missed. In that order CCSD(T), which lacks that Ti case, is off by 6%, 16%, elevenfold, eightfold and 21%. Four more cases have no calculated rate. Nearly all the rates are of silanes and germanes, and none is of Mo, W, Ru, Rh or Ir, nor of an exchange between centres, a silylation, an addition to an oxo or a transfer of O.", "In 47 random cases with a rate, most of them small, a separate search from other random starts gave one over ten times higher in 1 (2%), by 300,000 times, and over ten times lower in 2.", "DFT refines only the potential's lowest saddle for a stage, unless that fails. "], "molecules": {"Al(C2H5)3": {"spin": "singlet", "reacting_bonds": ["C–H 1.10 Å, order 0.96"], "charges_e": ["Al +0.57", "C -0.12"], "dipole_D": 0.0, "symmetry_number": 3}, "H": {"spin": "doublet", "dipole_D": 0.0, "symmetry_number": 1}, "Al(C2H4)(C2H5)2": {"spin": "doublet", "charges_e": ["Al +0.48"], "dipole_D": 0.46, "symmetry_number": 2}, "H2": {"spin": "singlet", "reacting_bonds": ["H–H 0.76 Å, order 1.00"], "dipole_D": 0.0, "symmetry_number": 2}}, "reaction_enthalpy_at_298_K_kJ_mol": {"ωB97M-V": -71.4, "PW6B95-D3(BJ)": -82.9, "PBE0-D3(BJ)": -71.2, "r²SCAN-D4": -88.9, "CCSD(T)": -72.6, "range": "17.7 kJ/mol, 23% of their mean size", "signs": "agree"}, "of_which_zero_point_kJ_mol": -5.5, "reaction_entropy_at_298_K_J_mol_K": 11.0, "ωB97M-V_reaction_free_energy_at_1_bar_kJ_mol": {"100 °C": -76.1, "200 °C": -78.3, "300 °C": -80.8, "400 °C": -83.4}, "paths": [{"whole_spin": "doublet", "tries": 224, "path": "The lowest found. A lower one may exist.", "stages": [{"saddle_between": "the reactants' complex and the products' complex, by descents on the potential, whose saddle is like this one", "imaginary_mode_cm-1": "651i", "enthalpy_over_the_free_reactants_at_298_K_kJ_mol": {"ωB97M-V": 6.7, "PW6B95-D3(BJ)": -14.1, "PBE0-D3(BJ)": -14.0, "r²SCAN-D4": -35.3, "CCSD(T)": 12.9, "range": "48.2 kJ/mol, 290% of their mean size", "signs": "differ"}, "of_which_zero_point_kJ_mol": 0.9, "entropy_at_298_K_J_mol_K": -107.1, "parting": ["C–H 1.30 Å, order 0.54"], "forming": ["H–H 1.12 Å, order 0.31"], "other_bonds_between_the_two": ["Al–H 1.82 Å, order 0.46"], "charge_on_the_first_reactants_atoms_e": 0.05, "spin_on_them": 0.8, "structure_Å": "Al 0.00 0.00 0.00; C 0.71 0.83 1.75; H 0.71 1.92 1.66; H 0.07 0.47 2.57; C 2.02 0.17 1.64; H 2.22 -0.68 2.31; H 2.89 0.81 1.47; H 2.00 -0.44 0.49; C -0.30 1.29 -1.45; H 0.58 1.96 -1.55; H -1.13 1.95 -1.15; C -0.61 0.62 -2.80; H -1.50 -0.03 -2.73; H -0.81 1.35 -3.60; H 0.23 -0.01 -3.14; C -1.05 -1.63 0.36; H -2.06 -1.31 0.69; H -1.21 -2.17 -0.59; C -0.42 -2.56 1.40; H -1.03 -3.46 1.59; H 0.57 -2.91 1.08; H -0.28 -2.06 2.37; H 1.57 -0.78 -0.50"}], "lowest_complexes_found": [{"what": "the reactants' complex", "enthalpy_over_the_free_reactants_at_298_K_kJ_mol": {"ωB97M-V": -69.5, "PW6B95-D3(BJ)": -77.7, "PBE0-D3(BJ)": -71.8, "r²SCAN-D4": -89.3, "range": "19.8 kJ/mol, 26% of their mean size", "signs": "agree"}, "entropy_at_298_K_J_mol_K": -81.4, "parting": ["C–H 1.10 Å, order 0.96"], "forming": ["H–H 2.83 Å, order 0.00"], "other_bonds_between_the_two": ["Al–H 1.60 Å, order 0.95"], "charge_on_the_first_reactants_atoms_e": 0.19, "spin_on_them": 0.98}]}], "rates": {"°C": [100, 200, 300, 400], "log10_rate_constant_cm3_per_molecule_and_s": {"ωB97M-V": [-12.8, -12.4, -12.1, -11.9], "PW6B95-D3(BJ)": [-10.0, -10.2, -10.3, -10.3], "PBE0-D3(BJ)": [-10.0, -10.2, -10.3, -10.3], "r²SCAN-D4": [-8.7, -8.7, -8.8, -8.9], "CCSD(T)": [-13.6, -13.1, -12.7, -12.4], "range": [4.9, 4.4, 3.9, 3.5]}, "ωB97M-V_log10_chance_per_collision": [-4.1, -3.8, -3.6, -3.4], "ωB97M-V_limited_at_300_°C_by": "a saddle", "ωB97M-V_tunnelling_factor_at_the_highest_saddle": [1.3, 1.2, 1.1, 1.1]}, "run_times": ["search over shapes, conformers and spins, with the learned potential OrbMol-v2, 3 runs (2 to 22 atoms): 12 to 98 s each on 4 vCPUs (AMD EPYC, Intel Xeon).", "ωB97X-D3(BJ) relaxations and vibrations, and single points in four functionals, in PySCF, 2 runs (21 to 22 atoms): 856 to 1,233 s each on 8 vCPUs (AMD EPYC, Intel Xeon).", "ωB97X-D3(BJ) relaxations and vibrations, and single points in four functionals, in PySCF, 2 runs (1 to 2 atoms): 3 to 8 s each on 4 vCPUs (AMD EPYC).", "search for a reaction's path, with the learned potential OrbMol-v2, 2 runs (23 atoms): 733 to 915 s each on 16 vCPUs (AMD EPYC).", "ωB97X-D3(BJ) saddle search and vibrations, and single points in four functionals, in PySCF (23 atoms): 1,554 s on 8 vCPUs (Intel Xeon).", "ωB97X-D3(BJ) relaxation of a complex, its vibrations, and single points in four functionals, in PySCF (23 atoms): 1,045 s on 8 vCPUs (Intel Xeon).", "CCSD(T) in PySCF, with no result as it passed its time limit: 24,004 s on 32 vCPUs (AMD EPYC).", "CCSD(T) in a triple-zeta basis, and MP2 in that and a quadruple-zeta one, in PySCF (23 atoms): 20,242 s on 60 vCPUs (Intel Xeon).", "CCSD(T) in a triple-zeta basis, and MP2 in that and a quadruple-zeta one, in PySCF, 2 runs (21 to 22 atoms): 1,993 to 12,294 s each on 32 vCPUs (AMD EPYC).", "CCSD(T) in a triple-zeta basis, and MP2 in that and a quadruple-zeta one, in PySCF, 2 runs (1 to 2 atoms): 2 to 4 s each on 4 vCPUs (AMD EPYC)."]}